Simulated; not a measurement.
{"formula": "AcReH9", "space_group": "P6_3/mmc", "property": "plasma frequency and Fermi velocity", "method": {"name": "r²SCAN", "program": "The DFT code and BoltzTraP2 26.3.1", "known_error": "In our tests on 28 metals, its plasma frequencies missed the measured ones by 13% in the median and were mostly too high, most of all in the magnets Fe and FeSn, at 1.7 and 2.6 times the measured."}, "notes": ["BoltzTraP2 interpolated the bands from 9520 irreducible k-points. The sums over the Fermi surface are at 300 K, without spin–orbit coupling. The plasma frequency is Drude's, unscreened. All electrons are taken to have one mean free path λ, which isn't calculated. Correlations that make electrons heavier are left out."], "caution": "Some of these results are doubtful; see the notes after them.", "values": {"plasma_frequency_eV": 2.03, "rms_fermi_velocity_1e5_m_per_s": 3.35, "resistivity_times_mean_free_path_1e-16_ohm_m2": 40.6, "lowest_plasma_frequency_eV": 0.75, "highest_plasma_frequency_eV": 3.35, "resistivity_times_mean_free_path_along_best_axis_1e-16_ohm_m2": 14.9, "resistivity_times_mean_free_path_along_worst_axis_1e-16_ohm_m2": 298}, "structure": {"cell": {"a": 5.053, "c": 9.038}, "sites": [["Ac", "2a", 0, 0, 0], ["Re", "2c", "1/3", "2/3", 0.25], ["H", "6h", 0.1373, 0.2746, 0.25], ["H", "12k", 0.4725, 0.945, 0.116]], "relaxed_in": "r²SCAN", "starting_structure": "a guess, made by putting other elements into another crystal's structure, and relaxing or resizing it with learned potentials"}, "ground_state": {"method": "r²SCAN", "program": "dft", "energy_above_hull_meV_per_atom": 0, "magnetic_order": "none"}, "notes_on_the_results": {"notes": ["The plasma frequency is 0.75 eV in the ab plane and 3.35 along c, with a root mean square of 2.03. On their own k-mesh, these sums have 0.13 states per eV and atom at the Fermi level.", "The resistivity times λ is 298 × 10⁻¹⁶ Ω m² in the ab plane and 14.9 along c, with a harmonic mean of 40.6.", "Its free electrons move almost only along one direction. Such a metal often opens a gap by a Peierls distortion, which needs a larger cell or less symmetry than the relaxation allows.", "The remaining notes are on the crystal's structure and ground state.", "The crystal's relaxation began in space group Ama2 with 22 atoms in the primitive cell, and ended within 0.03 Å of the higher symmetry of space group P6_3/mmc.", "The ground state's Fermi level lies about 0.6 eV above a gap of about 3.7 eV, with 2 electrons between them for every 22 atoms."]}, "run_times": {"this_property": ["r²SCAN single point with band energies, 12 runs (22 atoms, 256 k-points): from 10 s (bands at 75 k-points) to 4.0 min (bands at 3,453 k-points) on 16 vCPUs, summing to 12 min.", "BoltzTraP2, band interpolation and Boltzmann transport, 4 runs (22 atoms): from 2 s (2 bands, 75 irreducible k-points) to 11 s (3 bands, 1,265 irreducible k-points) on 4 vCPUs (AMD EPYC), summing to 17 s.", "BoltzTraP2, band interpolation and Boltzmann transport, 2 runs (22 atoms, 3 bands): 41 s (3,453 irreducible k-points) and 4.8 min (9,520 irreducible k-points) on 32 vCPUs (AMD EPYC).", "Together these used 6.2 vCPU-hours."]}}